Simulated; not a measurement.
{"property": "binding of a point defect to a dislocation", "host": "Mo", "host_structure": "bcc", "dislocation": "1/2⟨111⟩ screw dislocation", "burgers_vector": "1/2⟨111⟩, 2.71 Å long", "line": "⟨111⟩", "defect": "Ta in place of Mo", "series": ["Substitutes for Mo, and its vacancy, at the 1/2⟨111⟩ screw dislocation in Mo, by defect", "Ta in place of Mo at the dislocations of Mo, by dislocation", "Substitutional Ta at the 1/2⟨111⟩ screw dislocation in bcc elements, by host"], "definition": "The defect's energy in the perfect crystal less that at its best place found at the core, each over the same cell without it, so that a positive value means attraction. The defect is defined by the atoms added and removed, and may take any shape.", "cell": "A periodic cell of 693 atoms, 8.1 Å long along the line, has two straight dislocations of opposite sign. Each lies 24 Å from the nearest other, and the cell was strained to cancel its mean normal stresses across the line, which leaves shear stresses of up to 0.2 GPa. One dislocation takes the defect.", "method": "Plane-wave PAW DFT in our DFT code, at 0 K, with no vibrations or spin–orbit coupling. Every run has a cutoff of 330 eV (the middle of its fade, and below the program's default for many elements) and Gaussian smearing of 0.25 eV. PBEsol relaxed the structures, at its own lattice. The values in r²SCAN and RPBE are single points on those, scaled to each one's own volume. Each supercell's energy follows our DFT code's search for lower electronic states, magnetic ones included. The reference is a perfect supercell of 216 atoms with the same length along the line. Forces are under 0.02 eV/Å, with the atoms over 11 Å across the line from the defect held, on a 1×1×2 k-mesh that is shifted by a quarter step. Half-shifted meshes of 2×2×6 and 3×3×8 in the two cells, run from the same moments with no new search, change PBEsol's binding by +0.04 eV, which is added to each method's value. They also decide between places within 0.08 eV.", "search": "At the core the learned potential PET-MAD made 23 relaxations, from unlike sites and from random leaps. DFT relaxed 5 structures: the lowest of those and some sites picked for their strain or bonding. The perfect crystal was searched likewise, with 1 in DFT.", "known_errors": "This kind of calculation narrowly missed its check against measurements. r²SCAN gave 9 of 13 bindings within a factor of 1.5 (median error 18%), while H in Al, N in Fe, O in Ta and Ag in Al were 36 to 70% too weak. Differences between like cases had 13 of 16 signs right, but a median error of 53%, where 50% was allowed. That covers only the hosts Al, Fe, Ni, Cu, Ag, Ta and W. In a test with embedded-atom potentials, this cell bound a vacancy 0% more strongly in W and 6% more strongly in Fe than a cell over twice as wide. In 5 DFT repeats, a line at least half as long again changed the binding by 0.015 eV (3%) on average. In 11 random cases, a search twice as wide and from another seed changed none by over 0.03 eV (3%). On nine bindings in Al, Cu, Mo and W, eight of them in smaller cells, r²SCAN in VASP differed by 0.012 eV (2%) on average, and by at most 0.035 eV (9%). On 27 in Al, Nb and Ta it differed by 0.029 eV (4%) on average, and most for Fe, whose moments differed too: by 0.12 eV (14%) in Ta, and by 0.23 eV in Nb, where our DFT code found no binding. In 58 tests of r²SCAN, PBEsol and RPBE on small cells, these settings gave forces within 0.5% of those at 600 eV with the default cores.", "doubts": ["Some of these results are doubtful; see the notes after them."], "binding_energy_eV": {"PBEsol": 0.0, "r²SCAN": 0.01, "RPBE": 0.01}, "agreement": "At least one is within 0.03 eV of zero, so the sign is unsure. They span 0.01 eV, or 150% of their mean size.", "by_place": {"about": "PBEsol's binding at each unlike place that it relaxed, on the relaxations' mesh, plus the finer meshes' change of the best place's binding. So the other rows can be 0.1 eV off.", "columns": ["x from the core's middle (Å)", "y", "the clean site's volume (% over the crystal's)", "nearest atoms", "binding (eV)"], "rows": [[-1.3, -5.1, 0.6, "14 Mo at 2.68–3.26 Å", 0.0], [-12.9, -11.8, 0.1, "14 Mo at 2.73–3.14 Å", 0.03, "between the dislocations"], [0.0, 10.4, -0.2, "14 Mo at 2.69–3.20 Å", 0.01], [0.0, -2.9, 1.6, "12 Mo at 2.67–3.20 Å", -0.05], [0.0, 1.6, 3.3, "12 Mo at 2.67–3.17 Å", -0.1]]}, "structures_in_PBEsol": {"about": "Of the main states. Atoms are given in Å from the guest, with z along the line, and at the core y normal to {110}. The crystal's nearest neighbours are 2.71 Å apart. A Löwdin charge depends on its basis, and suits only a comparison of the two places.", "clean_core": {"atoms_unlike_the_crystal's_by_common_neighbour_analysis_in_2.71_ang_of_line": {"other": 3}}, "at_the_core": {"ang_from_the_core's_middle": 5.3, "clean_site's_Voronoi_volume_percent_over_the_crystal's": 0.6, "nearest_atoms": "14 Mo at 2.68–3.26 Å", "ang_off_its_site": 0.0, "host_atoms_that_moved_over_0.3_bonds": 0, "Lowdin_charge_e": 0.04, "moment_added_to_the_cell_muB": 0.0, "atoms": ["Ta 0.00 0.00 0.00", "Mo -1.32 2.22 0.70", "Mo 1.31 2.20 -0.79", "Mo 1.31 -2.22 -0.80", "Mo -1.30 -2.22 0.86", "Mo 0.00 0.00 2.73", "Mo 0.00 0.00 -2.73", "Mo -2.61 0.00 -1.09", "Mo 2.62 0.00 1.13", "Mo 2.60 0.00 -1.59", "Mo -2.59 0.00 1.63", "Mo -1.29 -2.21 -1.86", "Mo 1.30 2.18 1.92", "Mo 1.30 -2.21 1.92", "Mo -1.31 2.20 -2.01"]}, "in_the_perfect_crystal": {"nearest_atoms": "14 Mo at 2.73–3.14 Å", "ang_off_its_site": 0.0, "host_atoms_that_moved_over_0.3_bonds": 0, "Lowdin_charge_e": 0.04, "moment_added_to_the_cell_muB": 0.0, "atoms": ["Ta 0.00 0.00 0.00", "Mo -1.29 2.23 0.91", "Mo -2.58 0.00 -0.91", "Mo 2.58 0.00 0.91", "Mo 1.29 -2.23 -0.91", "Mo -1.29 -2.23 0.91", "Mo 1.29 2.23 -0.91", "Mo 0.00 0.00 -2.73", "Mo 0.00 0.00 2.73", "Mo -2.56 0.00 1.81", "Mo 2.56 0.00 -1.81", "Mo -1.28 -2.22 -1.81", "Mo 1.28 -2.22 1.81", "Mo -1.28 2.22 -1.81", "Mo 1.28 2.22 1.81"]}}, "notes_on_the_results": {"doubts": ["The defect is hardly bound or is repelled, so the value is only that of the best place tried, 5 Å from the core's middle, and would tend to zero farther out."]}, "run_times": ["PBEsol relaxation of the host alone in the dipole's cell, with a search for lower electronic states, in our DFT code (693 atoms): 229 s on one H100.", "a search of a defect's sites and shapes, with the learned potential PET-MAD, 2 runs (216 to 693 atoms): 46 to 59 s each on 16 vCPUs (AMD EPYC, Intel Xeon).", "PBEsol relaxation of the defect in the dipole's cell, with a search for lower electronic states, in our DFT code, 4 runs (693 atoms): 211 to 222 s each on one H200.", "PBEsol relaxation of the defect in the dipole's cell, with a search for lower electronic states, in our DFT code (693 atoms): 219 s on one H100.", "PBEsol single point of the host alone in the dipole's cell, on a finer mesh, in our DFT code (693 atoms): 78 s on one H200.", "PBEsol single point of the defect in the dipole's cell, on a finer mesh, in our DFT code, 3 runs (693 atoms): 88 to 105 s each on one H200.", "r²SCAN single point of the defect in the dipole's cell, with a search for lower electronic states, in our DFT code (693 atoms): 349 s on one H200.", "r²SCAN single point of the host alone in the dipole's cell, with a search for lower electronic states, in our DFT code (693 atoms): 332 s on one H200.", "RPBE single point of the defect in the dipole's cell, with a search for lower electronic states, in our DFT code (693 atoms): 184 s on one H200.", "RPBE single point of the host alone in the dipole's cell, with a search for lower electronic states, in our DFT code (693 atoms): 180 s on one H200.", "PBEsol relaxation of the host alone in the perfect supercell, with a search for lower electronic states, in our DFT code (216 atoms): 694 s on 16 vCPUs (AMD EPYC).", "PBEsol relaxation of the defect in the perfect supercell, with a search for lower electronic states, in our DFT code (216 atoms): 723 s on 16 vCPUs (AMD EPYC).", "PBEsol single point of the host alone in the perfect supercell, on a finer mesh, in our DFT code (216 atoms): 24 s on one H100.", "PBEsol single point of the defect in the perfect supercell, on a finer mesh, in our DFT code (216 atoms): 28 s on one H200.", "r²SCAN single point of the defect in the perfect supercell, with a search for lower electronic states, in our DFT code (216 atoms): 1,281 s on 16 vCPUs (AMD EPYC).", "r²SCAN single point of the host alone in the perfect supercell, with a search for lower electronic states, in our DFT code (216 atoms): 1,395 s on 16 vCPUs (AMD EPYC).", "RPBE single point of the defect in the perfect supercell, with a search for lower electronic states, in our DFT code (216 atoms): 692 s on 16 vCPUs (AMD EPYC).", "RPBE single point of the host alone in the perfect supercell, with a search for lower electronic states, in our DFT code (216 atoms): 748 s on 16 vCPUs (AMD EPYC)."]}